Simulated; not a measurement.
{"series": "Sb clusters on bare CoSi₂(111), ending in a Si–Co–Si trilayer", "what_changes": "the number of atoms", "about": "These values are gathered from the members' own records, and the series may have further members that aren't given here. A pair of members is compared in the methods that have both. The methods disagree on it if two put it in opposite orders, each by more than any stated margin, and it's otherwise too close to tell if one is within that margin. Signs are counted likewise. A percentage is null where the mean size is within the margin. Agreement between methods doesn't show that they're right.", "quantities": [{"quantity": "heaped less flat, for the whole cluster (positive if flat is lower), in eV", "methods_and_checks": ["Slab DFT in our DFT code, on the lowest flat and heaped clusters that a search with learned potentials and DFT found. Each semilocal method relaxed those, and any hybrid's or VASP's values are single points. A positive binding is a gain. One that breaks or much stretches a bond of the slab counts as reacted, and is used only where no other was found, or where most clusters react. A cluster is heaped if an atom sits on top of others, or stands over 1.2 Å above one and clearly further from the slab, so an upright one counts. Any other is called flat, and can be tilted, puckered or even three-dimensional. Either may be a saddle. This method missed our own marks against measurements. In r²SCAN+rVV10, dimers' binding on metals had a median error of 47% (0.09 eV; always guessing the measured median gives 34%), too strong in 6 of 14, with the right sign in 10 of 11 changes over 0.1 eV. Lone atoms' binding, nearly all on metals, had a median error of 26% (0.53 eV; always guessing the measured median gives 15%), too strong in 21 of 26, with the right sign in 48 of 62 changes over 0.1 eV. Whether the flat cluster of six is the lower gave the observed wetting in 50 of 59 pairs, and wrongly said 'wets' in 9 and 'does not wet' in 0, while guessing that metals alone are wetted gets 50. No nitride, silica or passivated face was among these. The search can miss a form's lowest cluster, and the slab, its mesh or a sheet's cell can be too small. A search of twice the effort from another seed, on 25 random pairs whose surface mostly stays intact, ended over 0.1 eV lower for 8 of 129 structures and as much higher for 1 (by at most 1.2 eV, or 11% of that one's binding against free atoms). It found 6 forms that the first hadn't, and missed 3. With a denser mesh (and a metal one layer thicker) or a wider sheet, the binding per atom of 12 clusters of four against free atoms moved by at most 0.09 eV (2%). Heaped less flat moved by at most 0.11 eV (10% of its mean size), but for one case whose new search missed the lowest heap, by 2.0 eV."], "members": [{"member": "2 atoms", "r²SCAN+rVV10": 2.91, "RPBE": 2.33}, {"member": "3 atoms", "r²SCAN+rVV10": 2.28, "RPBE": 1.94}, {"member": "4 atoms", "r²SCAN+rVV10": 1.43, "RPBE": 1.38}, {"member": "5 atoms", "r²SCAN+rVV10": 0.5, "RPBE": 0.25}], "agreement": {"margin": 0.05, "RPBE against r²SCAN+rVV10": {"on_each_member's_sign": {"agree": 4, "disagree": 0}, "on_each_pair's_order": {"agree": 6, "disagree": 0}, "mean_difference": -0.305, "mean_absolute_difference_as_percent_of_the_mean_size": 17.1, "mean_absolute_difference_in_changes_between_members_as_percent_of_their_mean_size": 20.8}}}, {"quantity": "binding of the last atom, against a lone adatom, in eV", "methods_and_checks": ["Slab DFT in our DFT code, on the lowest flat and heaped clusters that a search with learned potentials and DFT found. Each semilocal method relaxed those, and any hybrid's or VASP's values are single points. A positive binding is a gain. One that breaks or much stretches a bond of the slab counts as reacted, and is used only where no other was found, or where most clusters react. A cluster is heaped if an atom sits on top of others, or stands over 1.2 Å above one and clearly further from the slab, so an upright one counts. Any other is called flat, and can be tilted, puckered or even three-dimensional. Either may be a saddle. This method missed our own marks against measurements. In r²SCAN+rVV10, dimers' binding on metals had a median error of 47% (0.09 eV; always guessing the measured median gives 34%), too strong in 6 of 14, with the right sign in 10 of 11 changes over 0.1 eV. Lone atoms' binding, nearly all on metals, had a median error of 26% (0.53 eV; always guessing the measured median gives 15%), too strong in 21 of 26, with the right sign in 48 of 62 changes over 0.1 eV. Whether the flat cluster of six is the lower gave the observed wetting in 50 of 59 pairs, and wrongly said 'wets' in 9 and 'does not wet' in 0, while guessing that metals alone are wetted gets 50. No nitride, silica or passivated face was among these. The search can miss a form's lowest cluster, and the slab, its mesh or a sheet's cell can be too small. A search of twice the effort from another seed, on 25 random pairs whose surface mostly stays intact, ended over 0.1 eV lower for 8 of 129 structures and as much higher for 1 (by at most 1.2 eV, or 11% of that one's binding against free atoms). It found 6 forms that the first hadn't, and missed 3. With a denser mesh (and a metal one layer thicker) or a wider sheet, the binding per atom of 12 clusters of four against free atoms moved by at most 0.09 eV (2%). Heaped less flat moved by at most 0.11 eV (10% of its mean size), but for one case whose new search missed the lowest heap, by 2.0 eV."], "members": [{"member": "2 atoms", "r²SCAN+rVV10": -0.54, "RPBE": -0.56}, {"member": "3 atoms", "r²SCAN+rVV10": 0.02, "RPBE": 0.11}, {"member": "4 atoms", "r²SCAN+rVV10": -0.5, "RPBE": -0.55}, {"member": "5 atoms", "r²SCAN+rVV10": -0.99, "RPBE": -1.02}, {"member": "6 atoms", "note": "Its own record lists doubts.", "r²SCAN+rVV10": -1.52, "RPBE": -1.31}], "agreement": {"margin": 0.05, "RPBE against r²SCAN+rVV10": {"on_each_member's_sign": {"agree": 4, "disagree": 0, "too_close_to_tell": 1}, "on_each_pair's_order": {"agree": 9, "disagree": 0, "too_close_to_tell": 1}, "mean_difference": 0.04, "mean_absolute_difference_as_percent_of_the_mean_size": 11.2, "mean_absolute_difference_in_changes_between_members_as_percent_of_their_mean_size": 17.9}}}]}